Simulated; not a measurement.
{"series": "The size of Se on a site of Si in crystals with a gap, at the charge 0", "what_changes": "the host", "about": "These values are gathered from the members' own records, and the series may have further members that aren't given here. A pair of members is compared in the methods that have both. The methods disagree on it if two put it in opposite orders, each by more than any stated margin, and it's otherwise too close to tell if one is within that margin. Signs are counted likewise. A percentage is null where the mean size is within the margin. Agreement between methods doesn't show that they're right.", "quantities": [{"quantity": "the relaxation volume, in Å³", "methods_and_checks": ["Plane-wave PAW DFT, from supercells' stresses, with each method on its own lattice. Against measurements, and as a share of their mean size, HSE06 missed the volumes of 12 dopants in Si, Ge, GaAs and diamond by 20% on average, the pressure shifts of 16 levels in Si, Ge, GaAs and InP by 19%, and the traceless dipoles of 6 defects in Si and diamond by 26%, with every clear sign right. Most of those levels' shifts are largely the band's own. No other host was checked, and so no oxide or nitride."], "members": [{"member": "SiGe ordered as zinc blende", "HSE06": 9.1, "DD-r²SCAN": 9.3, "r²SCAN": 9.5}, {"member": "silicon", "HSE06": 4.0, "DD-r²SCAN": 4.2, "r²SCAN": 4.2}], "agreement": {"margin": 0.7, "all methods": {"on_each_member's_sign": {"agree": 2, "disagree": 0}, "on_each_pair's_order": {"agree": 1, "disagree": 0}}, "DD-r²SCAN against HSE06": {"on_each_member's_sign": {"agree": 2, "disagree": 0}, "on_each_pair's_order": {"agree": 1, "disagree": 0}, "mean_difference": 0.2, "mean_absolute_difference_as_percent_of_the_mean_size": 3.1, "mean_absolute_difference_in_changes_between_members_as_percent_of_their_mean_size": 0.0}, "r²SCAN against HSE06": {"on_each_member's_sign": {"agree": 2, "disagree": 0}, "on_each_pair's_order": {"agree": 1, "disagree": 0}, "mean_difference": 0.3, "mean_absolute_difference_as_percent_of_the_mean_size": 4.6, "mean_absolute_difference_in_changes_between_members_as_percent_of_their_mean_size": 3.9}}}]}